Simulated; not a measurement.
{"formula": "Sc2InGe", "space_group": "P2_1/m", "property": "plasma frequency and Fermi velocity", "method": {"name": "r²SCAN", "program": "The DFT code and BoltzTraP2 26.3.1", "known_error": "In our tests on 28 metals, its plasma frequencies missed the measured ones by 13% in the median and were mostly too high, most of all in the magnets Fe and FeSn, at 1.7 and 2.6 times the measured."}, "notes": ["BoltzTraP2 interpolated the bands from 330 irreducible k-points. The sums over the Fermi surface are at 300 K, without spin–orbit coupling. The plasma frequency is Drude's, unscreened. All electrons are taken to have one mean free path λ, which isn't calculated. Correlations that make electrons heavier are left out."], "values": {"plasma_frequency_eV": 3.29, "rms_fermi_velocity_1e5_m_per_s": 3.63, "resistivity_times_mean_free_path_1e-16_ohm_m2": 17.3, "lowest_plasma_frequency_eV": 2.23, "highest_plasma_frequency_eV": 4.48, "resistivity_times_mean_free_path_along_best_axis_1e-16_ohm_m2": 9.54, "resistivity_times_mean_free_path_along_worst_axis_1e-16_ohm_m2": 35.1}, "structure": {"cell": {"a": 5.71, "b": 3.911, "c": 8.118, "beta": 107.33}, "sites": [["Sc", "2e", 0.1714, 0.25, 0.4147], ["Sc", "2e", 0.7244, 0.25, 0.9422], ["In", "2e", 0.607, 0.25, 0.2998], ["Ge", "2e", 0.1219, 0.25, 0.8002]], "relaxed_in": "r²SCAN", "starting_structure": "a guess, made by putting other elements into a known structure and scaling its cell"}, "ground_state": {"method": "r²SCAN", "program": "dft", "energy_above_hull_meV_per_atom": 87, "magnetic_order": "none"}, "notes_on_the_results": {"notes": ["The plasma frequency is 4.48 eV along b, 2.71 at 11° from a and 2.23 at 11° from the normal to the ab plane, with a root mean square of 3.29. On their own k-mesh, these sums have 0.68 states per eV and atom at the Fermi level.", "The resistivity times λ is 9.54 × 10⁻¹⁶ Ω m² along b, 25.1 at 8° from a and 35.1 at 8° from the normal to the ab plane, with a harmonic mean of 17.3."]}, "run_times": {"this_property": ["r²SCAN single point with band energies, 3 runs (8 atoms, 240 k-points): from 11 s (bands at 126 k-points) to 18 s (bands at 320 k-points) on 16 vCPUs (AMD EPYC), summing to 44 s.", "BoltzTraP2, band interpolation and Boltzmann transport, 2 runs (8 atoms, 5 bands): 2 s (330 irreducible k-points) and 3 s (126 irreducible k-points) on 4 vCPUs (AMD EPYC).", "Together these used 12 vCPU-minutes."]}}